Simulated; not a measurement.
{"reaction": "Hf(MeCp)2(CH3)2 + cyclo[CH2SiH2CH2SiH2] → Hf(CH2SiH2CH2SiH2CH3)(MeCp)2(CH3)", "site": "cyclo[CH2SiH2CH2SiH2] stands for a carbosilane ring of two Si. The surface is a low-k SiOCH.", "what": "Exchange, which opens the ring. It breaks Hf–C and Si–C, and makes Hf–C and Si–C.", "abbreviations": {"MeCp": "methylcyclopentadienyl, C6H7"}, "about": "In area-selective deposition, unwanted growth often starts at a few sites or flaws of the surface that should stay bare. This is one first reaction at such a site, of a precursor, a fragment of one, an inhibitor, a co-reactant or a by-product. The second reactant is a small molecule that stands for one site of a surface, and its other groups only cap the bonds that would go on into the solid. It's free in the gas, so it lacks the solid's stiffness, crowding and neighbouring sites, and a cap that bends round and binds can set a value or a trend. Each molecule is taken as a monomer, though some dimerise, as many of Al's do. The entropies and rates are those of two free molecules, so they don't give a chance of sticking to a surface. The reaction was listed by rule, so the same pair may react faster in another way, and its molecules may never have been made. A complex may be held by a cap, and needn't be the lowest. Formulas show which atoms were joined at the start, and no multiple bonds.", "method": {"program": "PySCF 2.15.1, in Gaussian basis sets with density fitting. Elements beyond Kr have scalar-relativistic core potentials, and lighter ones no relativity.", "search": "The learned potential OrbMol-v2 searched each molecule's shapes, conformers and spins. It sought the path from random guesses with the bonds half made, and by drawing the free molecules together, and followed each saddle down on both sides. Isomers of one complex are taken to interconvert freely.", "structures": "The lowest few forms of each molecule and the lowest path's saddles were relaxed in ωB97X-D3(BJ), in def2-TZVP with def2-SVP on C and H. So were that path's intermediates, and the reactants' complex and the deepest one where the potential binds them by over 34 kJ/mol, in one whole spin. That functional also gave the harmonic vibrations (by finite differences), the dipoles, the Mayer bond orders and the Hirshfeld charges, whose free atoms are spherical, spin-restricted Hartree–Fock ones.", "energies": "Single points on those structures in def2-TZVPD, with no counterpoise correction. ωB97M-V is the main method, and each molecule has the spin that is lowest in it. Open shells are unrestricted, and so is a singlet saddle, pair's complex or molecule with a partly filled d shell, where ωB97X-D3(BJ) finds that lower. Those states were tested for stability only in that functional, from which the others start. The d⁰ molecules of Cr, Ru and Os were tested too, unless a doubt says otherwise, but are taken as open shells only where all four functionals prefer that by 8 kJ/mol or more, since exact exchange favours it. Other singlet molecules are restricted and untested. r²SCAN has no exact exchange, and usually puts barriers too low. Spin–orbit coupling is left out, but for the levels of free O, OH and halogen atoms, which are from separate first-order PBE0 runs in our DFT code.", "thermal_terms": "Ideal gases at 1 bar, of rigid rotors with unscaled harmonic vibrations, each in one conformer. The entropy of modes under about 100 cm⁻¹ is damped by Grimme's formula. All the methods share these terms.", "rates": "Transition-state theory from the free reactants over each saddle, with Eckart's tunnelling. That is in series with their meeting, as hard spheres 5 Å across, and with the products' parting, by detailed balance with such a meeting (or for a single product, with its falling apart at kT/h). They're forward rates, in the limit of high pressure, with any complex in a steady state. An error of 10 kJ/mol changes one eightfold at 300 °C. The shared entropies' error can be tenfold too, and isn't in the spread."}, "known_errors": ["Against measurements on small molecules, ωB97M-V missed three of our five marks. Its reaction enthalpies are off by 7 kJ/mol on average (8%) in 27 cases with no transition metal, which passed, and by 20 (24%) in 14 with one, which missed. Its 16 rates of abstraction are off threefold on average, which passed. Its 12 other rates are off twentyfold, and their changes between like cases by 106%, which missed. The worst are its only two of transition metals: Ti(NMe2)4 with NH3 is ten million times too slow, for no known reason, and Fe(CO)4 with H2, which changes spin, 20,000 times too fast. Its 20 activation energies are off by 7 kJ/mol (42%), which missed. In that order CCSD(T), which lacks that Ti case, is off by 6%, 16%, elevenfold, eightfold and 21%. Four more cases have no calculated rate. Nearly all the rates are of silanes and germanes, and none is of Mo, W, Ru, Rh or Ir, nor of an exchange between centres, a silylation, an addition to an oxo or a transfer of O.", "In 47 random cases with a rate, most of them small, a separate search from other random starts gave one over ten times higher in 1 (2%), by 300,000 times, and over ten times lower in 2.", "DFT refines only the potential's lowest saddle for a stage, unless that fails. ", "No site's model was checked against a measurement on a surface. So a small difference between two sites may be chance."], "molecules": {"Hf(MeCp)2(CH3)2": {"spin": "singlet", "reacting_bonds": ["Hf–C 2.26 Å, order 1.08"], "charges_e": ["Hf +0.53"], "dipole_D": 1.94, "symmetry_number": 2}, "cyclo[CH2SiH2CH2SiH2]": {"spin": "singlet", "reacting_bonds": ["Si–C 1.89 Å, order 1.03"], "charges_e": ["Si +0.34"], "dipole_D": 0.4, "symmetry_number": 2}, "Hf(CH2SiH2CH2SiH2CH3)(MeCp)2(CH3)": {"spin": "singlet", "reacting_bonds": ["Hf–C 2.25 Å, order 0.94", "Si–C 1.87 Å, order 1.10"], "charges_e": ["Hf +0.53", "Si +0.33"], "dipole_D": 2.41, "symmetry_number": 1}}, "the_parted_bond_in_the_product": "Hf–C 6.08 Å, order 0.00", "reaction_enthalpy_at_298_K_kJ_mol": {"ωB97M-V": -109.7, "PW6B95-D3(BJ)": -107.2, "PBE0-D3(BJ)": -109.6, "r²SCAN-D4": -105.8, "range": "3.9 kJ/mol, 4% of their mean size", "signs": "agree"}, "of_which_zero_point_kJ_mol": 8.8, "reaction_entropy_at_298_K_J_mol_K": -171.9, "ωB97M-V_reaction_free_energy_at_1_bar_kJ_mol": {"100 °C": -44.4, "200 °C": -25.4, "300 °C": -6.4, "400 °C": 12.7}, "paths": [{"whole_spin": "singlet", "tries": 256, "path": "The lowest found. A lower one may exist.", "stages": [{"saddle_between": "the reactants' complex and the product, by descents on the potential, whose saddle is like this one", "imaginary_mode_cm-1": "168i", "enthalpy_over_the_free_reactants_at_298_K_kJ_mol": {"ωB97M-V": 151.1, "PW6B95-D3(BJ)": 126.5, "PBE0-D3(BJ)": 143.5, "r²SCAN-D4": 156.2, "range": "29.7 kJ/mol, 21% of their mean size", "signs": "agree"}, "of_which_zero_point_kJ_mol": 19.0, "entropy_at_298_K_J_mol_K": -227.7, "parting": ["Hf–C 2.60 Å, order 0.55", "Si–C 2.02 Å, order 0.74"], "forming": ["Hf–C 2.53 Å, order 0.45", "Si–C 2.20 Å, order 0.53"], "other_bonds_between_the_two": ["Hf–Si 3.07 Å, order 0.19", "Hf–H 2.28 Å, order 0.15"], "charge_on_the_first_reactants_atoms_e": 0.19, "structure_Å": "Hf 0.00 0.00 0.00; C -2.15 -0.81 0.15; H -2.89 -0.14 -0.33; H -2.27 -1.79 -0.32; H -2.46 -0.92 1.20; C 2.44 -0.49 0.75; H 2.83 -1.38 0.23; H 3.19 -0.21 1.51; H 2.51 0.35 0.03; C -2.00 2.88 -0.89; H -1.45 3.44 -1.66; H -2.60 2.10 -1.39; H -2.70 3.58 -0.41; C -1.07 2.31 0.14; C -1.47 1.61 1.30; H -2.50 1.34 1.55; C -0.33 1.33 2.09; H -0.34 0.84 3.06; C 0.80 1.90 1.43; H 1.82 1.87 1.80; C 0.35 2.48 0.23; H 0.97 3.00 -0.50; C -0.48 -2.93 -2.20; H 0.27 -3.59 -1.74; H -1.44 -3.09 -1.69; H -0.61 -3.26 -3.24; C -0.05 -1.49 -2.15; C -0.87 -0.35 -2.38; H -1.94 -0.37 -2.55; C -0.04 0.79 -2.38; H -0.37 1.81 -2.57; C 1.28 0.38 -2.10; H 2.16 1.03 -2.05; C 1.27 -1.03 -1.98; H 2.14 -1.67 -1.79; C 2.49 -2.66 2.71; H 2.53 -3.01 3.75; H 3.50 -2.54 2.31; Si 1.32 -1.20 2.50; H 0.28 -1.53 3.57; H 1.78 0.06 3.17; C 0.11 -2.21 1.23; H 0.07 -2.27 0.13; H -0.88 -2.42 1.63; Si 1.33 -3.62 1.61; H 0.65 -4.78 2.23; H 1.96 -4.08 0.33"}]}], "rates": {"°C": [100, 200, 300, 400], "log10_rate_constant_cm3_per_molecule_and_s": {"ωB97M-V": [-39.5, -34.8, -31.8, -29.7], "PW6B95-D3(BJ)": [-36.0, -32.1, -29.6, -27.7], "PBE0-D3(BJ)": [-38.4, -34.0, -31.1, -29.1], "r²SCAN-D4": [-40.2, -35.4, -32.3, -30.0], "range": [4.2, 3.3, 2.7, 2.3]}, "ωB97M-V_log10_chance_per_collision": [-29.9, -25.3, -22.3, -20.2], "ωB97M-V_limited_at_300_°C_by": "a saddle", "ωB97M-V_tunnelling_factor_at_the_highest_saddle": [1.0, 1.0, 1.0, 1.0]}, "run_times": ["search over shapes, conformers and spins, with the learned potential OrbMol-v2, 2 runs (35 to 47 atoms): 327 to 963 s each on 16 vCPUs (AMD EPYC).", "ωB97X-D3(BJ) relaxations and vibrations, and single points in four functionals, in PySCF (35 atoms): 4,568 s on 16 vCPUs (AMD EPYC).", "search over shapes, conformers and spins, with the learned potential OrbMol-v2 (12 atoms): 24 s on 4 vCPUs (AMD EPYC).", "ωB97X-D3(BJ) relaxations and vibrations, and single points in four functionals, in PySCF (12 atoms): 348 s on 4 vCPUs (AMD EPYC).", "ωB97X-D3(BJ) relaxations and vibrations, and single points in four functionals, in PySCF (47 atoms): 9,820 s on 32 vCPUs (AMD EPYC).", "search for a reaction's path, with the learned potential OrbMol-v2 (47 atoms): 7,486 s on 16 vCPUs (AMD EPYC).", "ωB97X-D3(BJ) saddle search and vibrations, and single points in four functionals, in PySCF (47 atoms): 9,058 s on 32 vCPUs (AMD EPYC).", "search for a reaction's path, with the learned potential OrbMol-v2 (47 atoms): 5,212 s on 32 vCPUs (AMD EPYC)."]}